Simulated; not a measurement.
{"formula": "Na5EuTaP4", "space_group": "Cc", "property": "Bader charges", "method": {"name": "r²SCAN, with Bader's analysis of the density", "program": "our DFT code", "known_error": "In our tests on over 100 crystals, our DFT code's and VASP's mean charges of an element differed by 0.01 e in the median, and by about 0.3 e at most, in perchlorates, where our DFT code's match a calculation with all the electrons."}, "notes": ["A Bader charge is not an oxidation state: in a salt it's usually smaller, and in an alloy it also counts how the atoms share the space.", "Our own script averages the atoms' charges, and gives any maximum of the density on a bond between two like atoms of a non-metal or metalloid to those atoms.", "The values leave out spin–orbit coupling.", "The remaining notes are on the crystal's structure and ground state.", "r²SCAN can make the volume of a compound of divalent Eu 5% too small.", "r²SCAN puts europium's filled 4f states too high, so the real gap may be much wider than r²SCAN's.", "The ground state's two gaps alone don't show whether spin–orbit coupling has inverted the bands.", "With spin–orbit coupling a gap in r²SCAN is usually too narrow, unless the bands are inverted, so it needn't be nearer the real one than the gap without.", "r²SCAN can choose the wrong magnetic order, or give one to a crystal that really has none."], "caution": "The crystal's structure or ground state is in some doubt; see the notes after the results.", "structure": {"cell": {"a": 9.246, "b": 16.066, "c": 7.271, "beta": 90.98}, "sites": [["Na", "4a", 0, 0.0338, 0], ["Na", "4a", 0.0109, 0.3609, 0.3352], ["Na", "4a", 0.2276, 0.4308, 0.8087], ["Na", "4a", 0.2881, 0.0704, 0.3474], ["Na", "4a", 0.3023, 0.2669, 0.4995], ["Eu", "4a", 0.2086, 0.2357, 0.0064], ["Ta", "4a", 0.0075, 0.165, 0.6107], ["P", "4a", 0.0024, 0.3064, 0.7203], ["P", "4a", 0.0077, 0.1708, 0.2826], ["P", "4a", 0.2174, 0.0975, 0.7303], ["P", "4a", 0.2901, 0.4023, 0.2017]], "relaxed_in": "r²SCAN", "starting_structure": "a guess, made by putting other elements into another crystal's structure, and relaxing or resizing it with learned potentials"}, "values": {"mean_charges_e": {"Na": 0.82, "Eu": 1.36, "Ta": 1.48, "P": -1.74}, "mean_basin_volumes_Å3": {"Na": 10.7, "Eu": 21.6, "Ta": 16.2, "P": 44.0}}, "ground_state": {"method": "r²SCAN", "program": "our DFT code", "energy_above_hull_meV_per_atom": 0, "magnetic_order": "ferromagnetic", "kind_of_order_is_decided_in_this_method": false}, "notes_on_the_results": {"notes": ["The remaining notes are on the crystal's structure and ground state.", "The magnetic order is undecided, since the lowest states are too close to rank with confidence.", "The gap depends on the order: in r²SCAN and on the same k-points, another state, with opposed spins and no net moment, has a gap that is 0.06 eV wider."]}, "run_times": {"this_property": ["Our DFT code, r²SCAN single point with Bader charges (22 atoms, 80 k-points, spin-polarised): 1.8 min on 16 vCPUs (Intel Xeon)."]}}